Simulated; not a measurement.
{"property": "migration barrier, by several methods", "host": "AlAs", "host_structure": "zinc-blende", "defect": "interstitial O", "charge": 0, "unpaired_electrons": 0, "definition": "The highest point of the lowest path that was found on which the guest can travel without end in at least one direction, counted from the defect's lowest form (a form is a relaxed local minimum), at a fixed charge and spin. As for diffusion in equilibrium, the path needn't pass through that form, though a guest that starts there has to get out of it first. The guest may take a host atom's site while that atom stays beside it (within 3.3 Å for the lowest form, unless the path has a lower one, and about 4.7 Å on the way, or 0.3 Å more in the larger cell). It leaves out the energy to form the defect, and any trapping at others. That path is r²SCAN's, for travel in all three dimensions. A rough first look in r²SCAN tried the charges +2, 0 and −2. This one was taken as the lowest of those over part of the gap. It needn't be the stable one at a given Fermi level.", "in_every_method": "The structures are r²SCAN's, in fixed supercells on the host's r²SCAN lattice, and the other methods' values are at those. A method shares the doubts of those that it builds on. There is no zero-point, thermal or spin–orbit term, and the two functionals have no added dispersion term. The values are for supercells with no spin polarisation, and a state with opposite moments on two parts of the defect can be lower.", "check_against_measurements": "The measured barriers were of guests and vacancies, mostly in silicon, all under 2.1 eV, and none of a halogen. RPA+ and CCSD(T) came no nearer than r²SCAN. The search can miss a lower form or path, which no later method would mend, and a measured barrier can include trapping or be along a harder direction.", "methods": [{"method": "r²SCAN", "program": "dft", "how": "Plane-wave PAW DFT, on the host's r²SCAN lattice, with the supercell fixed and all atoms free. Forms were relaxed from many starts and joined by climbing-image elastic bands, in r²SCAN at 420 eV, in 64 sites with 2×2×2 k-points. The search then went on from its low forms and hops in 216 sites with one mean-value k-point. In all it took 96 relaxations and 83 bands in r²SCAN. r²SCAN's barrier is from single points on the deciding structures, at 520 eV with 2×2×2 k-points. Those runs were made earlier, and aren't among the times below.", "known_error": "It missed 20 measured barriers in covalent semiconductors by 0.11 eV on average (at worst 0.75 too low).", "doubts": ["Some of these results are doubtful; see the notes after them."], "barrier_eV": 1.38, "notes_on_the_results": {"doubts": ["The program warned of excitonic_instability at the lowest form or on the highest hop, so an electronic state may not be the lowest."]}}, {"method": "HSE06", "program": "dft", "how": "r²SCAN's value, plus the change from r²SCAN to HSE06 in self-consistent single points, in 64 sites at 520 eV with 2×2×2 k-points.", "known_error": "It missed 20 measured barriers in covalent semiconductors by 0.14 eV on average (at worst 0.76 too low).", "barrier_eV": 1.6}, {"method": "RPA+ on r²SCAN's orbitals", "program": "dft", "how": "r²SCAN's value, plus the change from r²SCAN to exact exchange with random-phase correlation and a local short-range correction, evaluated once on r²SCAN's orbitals. That is for the whole cell of 64 sites at 500 eV, without the cores' correlation, at the one k-point (½, ½, 0).", "known_error": "It missed 19 measured barriers in covalent semiconductors by 0.11 eV on average (at worst 0.78 too low). Another k-point moved its change by up to 0.24 eV in a test with a small gap, and by 0.03 or less in four others.", "doubts": ["Some of these results are doubtful; see the notes after them."], "barrier_eV": 1.53, "each_run_with_its_scf": ["14.6 minutes on 32 vCPUs, with 19 GiB", "16.0 minutes on 32 vCPUs, with 19 GiB"], "notes_on_the_results": {"doubts": ["r²SCAN's gap at that k-point is only 0.37 eV in one structure, and the RPA is unsure at small gaps."]}}, {"method": "RPA+ on HSE06's orbitals", "program": "dft", "how": "HSE06's value, plus the change from HSE06 to exact exchange with random-phase correlation and a local short-range correction, evaluated once on HSE06's orbitals. That is for the whole cell of 64 sites at 500 eV, without the cores' correlation, at the one k-point (½, ½, 0).", "known_error": "It missed 20 measured barriers in covalent semiconductors by 0.11 eV on average (at worst 0.77 too low). Other k-points moved its change by up to 0.05 eV in five hops in Si and Ge.", "barrier_eV": 1.51, "each_run_with_its_scf": ["15.2 minutes on 32 vCPUs, with 25 GiB", "19.3 minutes on 32 vCPUs, with 25 GiB"]}, {"method": "CCSD(T) embedded in RPA+", "program": "dft", "how": "The value in RPA+ on HSE06's orbitals, plus the change when coupled cluster with singles, doubles and perturbative triples replaces it for 60 electrons on and around 1 O, 4 Al and 3 As, in the same cell and at the same k-point. It keeps about 8 to 11 virtual natural orbitals for each occupied one, with an MP2 correction for more. The rest of the crystal stays in RPA+.", "known_error": "It missed 20 measured barriers in covalent semiconductors by 0.11 eV on average (at worst 0.73 too low). A larger region or more virtual orbitals moved it by up to 0.03 eV in five simple closed-shell hops.", "doubts": ["Some of these results are doubtful; see the notes after them."], "barrier_eV": 1.48, "each_run_with_its_scf_and_rpa": ["52.9 minutes on 32 vCPUs, with 42 GiB", "50.1 minutes on 32 vCPUs, with 42 GiB"], "notes_on_the_results": {"doubts": ["The region's orbitals weren't clearly set apart from the rest in both structures, so the two regions may not be alike."]}}], "warnings_in_those_runs": {"correlation_precision": "With these settings, the correlated method runs partly below double precision."}, "structures": {"about": "r²SCAN's places in the smaller cell, in Å, of the atoms near the change, at the minimum and then at the saddle, where like atoms are paired by nearness. The saddle needn't lie beside the minimum, so the arrows needn't show a single hop, and an atom's periodic image may be nearer to the guest than the place that is shown. A star marks CCSD(T)'s region.", "unit_cell_ang": [[5.678, 0.0, 0.0], [0.0, 5.678, 0.0], [0.0, 0.0, 5.678]], "supercell_ang": [[0.0, -11.356, 0.0], [-11.356, 0.0, 0.0], [0.0, 0.0, -11.356]], "atoms": ["O* 0.00 0.00 0.00 → 0.48 1.13 0.40", "Al* -0.78 0.70 -1.33 → -0.53 0.87 -1.05", "As* 1.15 -1.24 0.51 → 1.19 -1.46 0.45", "Al* 2.41 0.45 1.75 → 1.95 0.65 1.39", "Al* -0.59 3.31 1.58 → -0.39 2.87 1.40", "As* -2.14 2.05 0.16 → -2.30 2.00 0.15", "As* 0.85 1.88 3.00 → 0.88 1.89 3.22", "Al* -0.55 -2.49 1.74 → -0.64 -2.51 1.68", "As 0.84 1.94 -2.69 → 0.88 1.96 -2.71"]}, "run_times": ["r²SCAN single point, in the DFT code, 2 runs (65 atoms): 31 to 33 s each on 16 vCPUs (Intel Xeon).", "HSE06 single point, in the DFT code, 2 runs (65 atoms): 124 to 127 s each on 16 vCPUs (AMD EPYC).", "RPA+ single point on r²SCAN's orbitals, in the DFT code, 2 runs (65 atoms): 879 to 960 s each on 32 vCPUs (AMD EPYC).", "RPA+ single point on HSE06's orbitals, in the DFT code, 2 runs (65 atoms): 913 to 1,161 s each on 32 vCPUs (AMD EPYC).", "CCSD(T) within RPA+ single point on HSE06's orbitals, in the DFT code, 3 runs (65 atoms): 3,007 to 3,730 s each on 32 vCPUs (AMD EPYC)."]}